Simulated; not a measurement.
{"formula": "CrTi6S12", "space_group": "C2/m", "property": "magnetic ground state among collinear orders", "method": {"name": "r²SCAN", "program": "dft", "known_error": "On metals of V to Ni other than oxides and halides in our tests, it told rightly whether a magnet has a net moment or is an antiferromagnet in 82 of 96, made strong magnets' net moments 14% too large on average, and gave moments to 13 of 22 that have no magnetic order. Its competing phases and elements may have used any of our builds. Put on one zero, their energies agreed within 0.13 meV per atom in nine of ten, but about one magnetic run in fifty ended in another state."}, "notes": ["The moments are spins alone, and a site's is that within a sphere whose radius is about 0.4 of its atom's shortest bond.", "A label such as Ti1 counts that element's sites, in the structure's order.", "Plain r²SCAN's moments in the antiferromagnetic metals that we tested were about right where the measured ones are large, but 1 to 2 μB too high where those are about 2 μB or less. Plain r²SCAN also gives moments, small or large, to many metals that have no magnetic order.", "Without a U, r²SCAN can turn an insulating sulfide or selenide with moments into a metal, as r²SCAN did GaV₄S₈ in our tests, though most such metals had no gap in HSE06 either."], "caution": "Some of these results are doubtful; see the notes after them.", "values": {"magnetic_order": "antiferromagnetic", "kind_of_order_is_decided_in_this_method": true, "net_moment_μB_per_formula_unit": 0.0, "site_moments_μB": {"Cr": [3.03, -3.03], "Ti1": [0.05, -0.05], "Ti2": [0.1, -0.1]}, "list_of_orders": [{"order": "the ground state's order (spins opposed in all of the Cr–Cr pairs at 5.92 Å and none at 8.29 Å)", "energy_meV_per_magnetic_atom": -3.7}, {"order": "parallel spins", "energy_meV_per_magnetic_atom": 0}, {"order": "spins opposed in all of the Cr–Cr pairs at 5.92 Å and half at 8.29 Å", "energy_meV_per_magnetic_atom": 7.2}, {"order": "spins opposed in none of the Cr–Cr pairs at 5.92 Å and half at 8.29 Å", "energy_meV_per_magnetic_atom": 10.3}]}, "structure": {"cell": {"a": 13.044, "b": 10.237, "c": 5.919, "beta": 116.67}, "sites": [["Cr", "2a", 0, 0, 0], ["Ti", "4i", 0.2627, 0, 0.2651], ["Ti", "8j", 0.249, 0.3329, 0.2534], ["S", "4i", 0.1278, 0, 0.4544], ["S", "4i", 0.3719, 0, 0.0315], ["S", "8j", 0.1256, 0.3308, 0.459], ["S", "8j", 0.1287, 0.1641, 0.9648]], "relaxed_in": "r²SCAN", "starting_structure": "a guess, made by putting other elements into another crystal's structure, and relaxing or resizing it with learned potentials"}, "ground_state": {"method": "r²SCAN", "program": "dft", "energy_above_hull_meV_per_atom": 1}, "notes_on_the_results": {"notes": ["By their coarse meshes of k-points, the list's energies can be several meV off.", "Spins are opposed in all of the Cr–Cr pairs at 5.92 Å and in none at 8.29 Å. The spins form alternating (001) layers, 5.3 Å apart.", "This is the lowest state found from seven collinear starts. The list's distances and energies, per Cr, are from rougher runs with fewer k-points, on the structure relaxed from parallel spins. With the two compared states relaxed and with the full k-points, this state lies 9.5 meV per Cr below parallel spins. The list leaves out further states, from +14.6 up."]}}